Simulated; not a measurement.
{"formula": "Cs2ZnSiO4", "space_group": "Cmc2_1", "property": "Bader charges", "method": {"name": "r²SCAN, with Bader's analysis of the density", "program": "our DFT code", "known_error": "In our tests on over 100 crystals, our DFT code's and VASP's mean charges of an element differed by 0.01 e in the median, and by about 0.3 e at most, in perchlorates, where our DFT code's match a calculation with all the electrons."}, "notes": ["A Bader charge is not an oxidation state: in a salt it's usually smaller, and in an alloy it also counts how the atoms share the space.", "Our own script averages the atoms' charges, and gives any maximum of the density on a bond between two like atoms of a non-metal or metalloid to those atoms.", "The remaining notes are on the crystal's structure and ground state.", "The gap in r²SCAN is typically 20 to 30% too narrow, by our tests."], "values": {"mean_charges_e": {"Cs": 0.86, "Zn": 1.29, "Si": 3.29, "O": -1.58}, "mean_basin_volumes_Å3": {"Cs": 33.3, "Zn": 10.9, "Si": 2.9, "O": 16.9}}, "structure": {"cell": {"a": 5.831, "b": 12.522, "c": 8.102}, "sites": [["Cs", "4a", 0, 0.0745, 0], ["Cs", "4a", 0, 0.408, 0.1435], ["Zn", "4a", 0, 0.208, 0.4181], ["Si", "4a", 0, 0.3008, 0.7059], ["O", "4a", 0, 0.1718, 0.6634], ["O", "4a", 0, 0.3552, 0.5197], ["O", "8b", 0.2277, 0.339, 0.8077]], "relaxed_in": "r²SCAN", "starting_structure": "a guess, made by putting other elements into another crystal's structure, and relaxing or resizing it with learned potentials"}, "ground_state": {"method": "r²SCAN", "program": "our DFT code", "energy_above_hull_meV_per_atom": 0, "magnetic_order": "none"}, "run_times": {"this_property": ["Our DFT code, r²SCAN single point with Bader charges (16 atoms, 160 k-points): 64 s on 4 vCPUs (Intel Xeon)."]}}